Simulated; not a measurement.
{"material": "amorphous Al₄₀Si₃₃Sc₂₇ oxide", "family": "silicate, aluminate and oxynitride glasses", "design": {"Al": 40, "Mg": 0, "Sr": 0, "La": 0, "Y": 0, "Sc": 27, "Ta": 0, "Ti": 0, "nitrogen": 0}, "nominal_atomic_percent": {"Al": 15.01, "Si": 12.38, "Sc": 10.13, "O": 62.48}, "method": "One small cell of this glass, which a learned potential quenched from the melt. r²SCAN in the DFT code relaxed the atoms without spin, in a cell whose volume the potential had set, and HSE06 was run on the result. A gap lies between a cell's highest filled and lowest empty levels at Γ, so tail and defect states count. The formation energy is from the elements' crystals and O₂ and N₂ molecules, with no correction. The quench is many orders of magnitude faster than any real melt's, and the glass has no hydrogen or pores, so a deposited film may be denser or lighter. This composition may crystallise or unmix when it is really melted.", "check_against_measurements": "None of these values has been checked against measurements.", "atoms_in_the_cell": {"Al": 12, "O": 50, "Sc": 8, "Si": 10}, "shows_crystalline_order": false, "formation_energy_ev_per_atom": -3.202, "r2scan_gap_ev": 4.81, "hse06_gap_ev": 6.041, "relaxation": {"converged": true, "steps": 8, "energy_change_ev": -0.09, "largest_force_left_ev_per_angstrom": 0.012}, "structure_from_the_learned_potential": {"cubic_cell_side_angstrom": 10.057, "positions_angstrom": {"Al": [[1.336, 1.651, 9.016], [3.997, 6.182, 8.644], [6.808, 6.103, 3.125], [7.064, 8.905, 1.438], [3.865, 5.0, 2.98], [4.501, 7.645, 1.368], [9.606, 8.097, 3.052], [8.621, 0.464, 4.535], [9.345, 3.482, 3.608], [0.374, 1.493, 2.038], [2.056, 9.313, 6.713], [5.664, 1.028, 4.528]], "O": [[5.983, 0.219, 1.351], [2.43, 7.113, 8.793], [7.961, 3.359, 7.548], [8.71, 9.244, 1.985], [7.81, 4.276, 3.149], [3.819, 5.128, 4.68], [2.786, 2.55, 7.955], [6.097, 7.528, 2.129], [9.823, 7.377, 8.815], [3.285, 6.635, 2.265], [4.404, 6.264, 6.969], [0.979, 5.385, 7.229], [2.929, 3.819, 2.184], [4.733, 7.35, 9.722], [2.337, 2.581, 4.984], [8.484, 6.848, 6.405], [3.794, 9.007, 6.988], [0.323, 3.328, 2.151], [1.218, 5.533, 1.16], [6.018, 6.517, 4.719], [5.471, 0.934, 6.24], [9.368, 8.944, 4.599], [5.576, 4.871, 2.469], [4.038, 0.662, 3.926], [0.81, 8.076, 1.545], [5.883, 2.402, 3.459], [8.331, 6.896, 3.489], [4.133, 2.002, 0.159], [6.832, 2.926, 1.003], [3.549, 9.128, 1.16], [1.583, 3.088, 10.047], [9.242, 1.668, 3.412], [5.523, 3.024, 8.405], [6.486, 8.565, 6.952], [3.773, 4.638, 9.358], [5.94, 4.324, 6.149], [7.68, 8.425, 9.896], [1.932, 1.079, 2.743], [6.716, 5.499, 8.439], [1.78, 10.003, 8.396], [1.787, 0.064, 5.245], [8.549, 1.27, 6.048], [0.015, 4.223, 4.997], [0.392, 0.844, 0.401], [0.214, 2.209, 7.724], [6.952, 9.908, 4.25], [1.17, 7.791, 6.599], [0.931, 6.824, 3.591], [8.062, 1.012, 8.726], [5.196, 0.029, 8.722]], "Sc": [[0.041, 6.242, 5.417], [1.391, 3.447, 6.486], [7.44, 8.028, 5.179], [6.356, 1.443, 9.769], [4.067, 0.867, 1.829], [7.653, 7.248, 8.24], [9.635, 9.036, 0.083], [3.48, 9.026, 9.187]], "Si": [[6.545, 4.114, 7.65], [3.932, 3.088, 8.996], [1.052, 6.856, 7.958], [1.598, 3.959, 1.305], [2.489, 1.144, 4.308], [5.003, 5.58, 5.662], [8.659, 1.887, 7.512], [1.611, 6.779, 2.109], [5.298, 9.688, 7.146], [6.53, 3.458, 2.456]]}}, "structure_relaxed_by_dft": {"cubic_cell_side_angstrom": 10.057, "positions_angstrom": {"Al": [[1.313, 1.648, 9.013], [3.997, 6.174, 8.646], [6.806, 6.103, 3.136], [7.079, 8.913, 1.421], [3.882, 4.978, 2.961], [4.502, 7.64, 1.363], [9.607, 8.09, 3.068], [8.598, 0.471, 4.53], [9.354, 3.481, 3.632], [0.35, 1.494, 2.026], [2.08, 9.308, 6.723], [5.655, 1.051, 4.547]], "O": [[6.019, 0.248, 1.349], [2.429, 7.109, 8.821], [7.967, 3.416, 7.501], [8.726, 9.228, 1.985], [7.81, 4.275, 3.176], [3.808, 5.104, 4.658], [2.793, 2.53, 7.951], [6.104, 7.541, 2.115], [9.825, 7.35, 8.825], [3.287, 6.619, 2.255], [4.339, 6.242, 6.953], [0.984, 5.398, 7.227], [2.938, 3.805, 2.173], [4.73, 7.353, 9.72], [2.295, 2.563, 4.979], [8.485, 6.841, 6.396], [3.813, 9.009, 7.019], [0.337, 3.329, 2.178], [1.209, 5.526, 1.172], [6.003, 6.513, 4.718], [5.463, 0.931, 6.254], [9.338, 8.943, 4.6], [5.594, 4.879, 2.448], [4.031, 0.682, 3.91], [0.825, 8.069, 1.577], [5.867, 2.417, 3.454], [8.319, 6.903, 3.486], [4.137, 1.991, 0.152], [6.879, 2.927, 1.01], [3.585, 9.144, 1.17], [1.574, 3.067, 0.006], [9.216, 1.67, 3.397], [5.533, 3.019, 8.404], [6.499, 8.557, 6.952], [3.761, 4.626, 9.351], [5.902, 4.321, 6.147], [7.703, 8.445, 9.88], [1.899, 1.051, 2.744], [6.665, 5.517, 8.427], [1.776, 9.997, 8.407], [1.801, 0.044, 5.25], [8.544, 1.316, 6.017], [0.008, 4.232, 5.026], [0.348, 0.84, 0.391], [0.215, 2.227, 7.707], [6.935, 9.924, 4.26], [1.171, 7.796, 6.624], [0.917, 6.795, 3.608], [8.046, 1.067, 8.684], [5.229, 0.01, 8.74]], "Sc": [[0.054, 6.237, 5.459], [1.421, 3.443, 6.484], [7.439, 8.031, 5.178], [6.384, 1.467, 9.758], [4.116, 0.882, 1.83], [7.657, 7.226, 8.236], [9.659, 8.994, 0.09], [3.505, 9.043, 9.189]], "Si": [[6.532, 4.121, 7.636], [3.938, 3.077, 8.986], [1.068, 6.859, 7.973], [1.59, 3.951, 1.305], [2.473, 1.127, 4.296], [4.978, 5.578, 5.656], [8.655, 1.941, 7.479], [1.606, 6.763, 2.13], [5.318, 9.686, 7.162], [6.554, 3.463, 2.453]]}}, "run_times": ["a learned potential's quench at 7 K/ps in LAMMPS, 4 melts to a run, 4 runs (397 to 400 atoms): 3,647 to 4,753 s each on 4 vCPUs (AMD EPYC).", "a learned potential's quench of 6 small cells in LAMMPS (80 atoms): 310 s on 4 vCPUs (AMD EPYC).", "r²SCAN relaxation, 6 runs (80 atoms): 17 to 115 s each on 16 vCPUs (AMD EPYC, Intel Xeon).", "r²SCAN single point, 6 runs (80 atoms): 6 to 14 s each on 16 vCPUs (AMD EPYC, Intel Xeon).", "HSE06 single point, 6 runs (80 atoms): 16 to 24 s each on 16 vCPUs (AMD EPYC)."]}